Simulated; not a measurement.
{"formula": "Y2AgP2O", "space_group": "C2/m", "property": "Bader charges", "method": {"name": "r²SCAN, with Bader's analysis of the density", "program": "our DFT code", "known_error": "In our tests on over 100 crystals, our DFT code's and VASP's mean charges of an element differed by 0.01 e in the median, and by about 0.3 e at most, in perchlorates, where our DFT code's match a calculation with all the electrons."}, "notes": ["Sites are numbered by element in the order of the structure's list, and are given only where an element's atoms differ by 0.05 e or more.", "A Bader charge is not an oxidation state: in a salt it's usually smaller, and in an alloy it also counts how the atoms share the space.", "Our own script averages the atoms' charges, and gives any maximum of the density on a bond between two like atoms of a non-metal or metalloid to those atoms.", "The remaining notes are on the crystal's structure and ground state.", "r²SCAN puts Cu's and Ag's filled d levels too high, so such a compound's gap is typically 0.6 to 1.1 eV too narrow, and can close."], "caution": "The crystal's structure or ground state is in some doubt; see the notes after the results.", "values": {"mean_charges_e": {"Y": 1.98, "Ag": -0.08, "P": -1.22, "O": -1.44}, "charges_of_unlike_sites_e": {"Y1": 2.08, "Y2": 1.88, "P1": -1.32, "P2": -1.12}, "mean_basin_volumes_Å3": {"Y": 14.2, "Ag": 19.2, "P": 25.3, "O": 13.8}}, "structure": {"cell": {"a": 14.785, "b": 4.062, "c": 10.634, "beta": 135.46}, "sites": [["Y", "4i", 0.124, 0, 0.3079], ["Y", "4i", 0.1809, 0, 0.7024], ["Ag", "4i", 0.3574, 0, 0.1042], ["P", "4i", 0.1432, 0, 0.0467], ["P", "4i", 0.4653, 0, 0.5651], ["O", "4i", 0.2863, 0, 0.6257]], "relaxed_in": "r²SCAN", "starting_structure": "a guess, made by putting other elements into a structure that a learned potential had relaxed, and scaling its cell"}, "ground_state": {"method": "r²SCAN", "program": "our DFT code", "energy_above_hull_meV_per_atom": 92, "magnetic_order": "none"}, "notes_on_the_results": {"notes": ["The remaining notes are on the crystal's structure and ground state.", "The crystal's relaxation moved far from the starting structure."]}, "run_times": {"this_property": ["Our DFT code, r²SCAN single point with Bader charges (12 atoms, 180 k-points): 32 s on 4 vCPUs (AMD EPYC)."]}}